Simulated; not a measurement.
{"formula": "Y6NiPt", "space_group": "Pmc2_1", "property": "orbital make-up of the electronic states", "method": {"name": "r²SCAN, with Löwdin's projections of the states", "program": "our DFT code", "known_error": "In our tests on 61 crystals, our DFT code and VASP agreed within 0.05 eV on a centre and 1 point on a share nine times in ten, but another choice of orbitals often changes a share by 10 to 60% of itself, and typically moves a centre by 0.1 eV, or by 0.3 for an early metal's d and 0.7 for a metal's p."}, "notes": ["Our DFT code projects the states on free atoms' orbitals, made orthogonal by Löwdin's method, and our own script averages over energy, so counts and shares are approximate.", "A shell's centre is the mean energy of the middle 80% of its filled states, over all its element's atoms, and its marks are the means around their 10% and 90% points. Its count includes its share of the bonds, so a formally empty shell has one too.", "Energies are from the Fermi level, and states are counted down to −12 eV, or −17 for Y 4d. A shell may have gaps between its marks, so its centre is a mean and needn't be a level. Weight in a distant band can pull a mark far out, and the centre too.", "Densities of states are of both spins, and are converged to about 5%, except beside narrow peaks and in dips. Those at the Fermi level are averaged over about 0.1 eV, so beside a steep edge they take in its tail.", "The rest of the states lies in shells that aren't named, such as most elements' outer s, or in no orbital, as between the atoms. Most metals' empty p shells aren't projected on, so their neighbours' counts and shares take in part of that weight.", "The d shell of Y is wide enough to take in part of the neighbours' states, so its weight in the filled states and at the Fermi level can be too high.", "These states are calculated without spin–orbit coupling, which would split Pt 5d."], "caution": "The crystal's structure or ground state is in some doubt; see the notes after the results.", "values": {"filled_shells": {"Y 4d": {"electrons_per_atom": 2.0, "centre_eV": -1.37, "lower_mark_eV": -3.7, "upper_mark_eV": -0.2}, "Ni 3d": {"electrons_per_atom": 8.9, "centre_eV": -2.01, "lower_mark_eV": -2.3, "upper_mark_eV": -1.4}, "Pt 5d": {"electrons_per_atom": 8.9, "centre_eV": -3.81, "lower_mark_eV": -4.1, "upper_mark_eV": -3.3}}, "states_at_the_fermi_level_per_eV_per_atom": 0.91, "mean_states_per_eV_per_atom_in_ranges_from_the_fermi_level": {"−1.5 to 0 eV": 0.81, "−0.3 to 0 eV": 1.12, "0 to 0.3 eV": 0.87, "0 to 1.5 eV": 1.12}, "shares_at_the_fermi_level_percent": {"Y 4d": 77, "Ni 3d": 4, "Pt 5d": 2, "the rest": 18}, "states_at_the_fermi_level_per_eV_per_atom_of_its_element": {"Y 4d": 0.93, "Ni 3d": 0.28, "Pt 5d": 0.11}}, "structure": {"cell": {"a": 9.825, "b": 6.4, "c": 6.978}, "sites": [["Y", "2a", 0, 0.1051, 0], ["Y", "2b", 0.5, 0.3893, 0.0669], ["Y", "4c", 0.1791, 0.431, 0.3667], ["Y", "4c", 0.3113, 0.07, 0.7093], ["Ni", "2a", 0, 0.3041, 0.654], ["Pt", "2b", 0.5, 0.192, 0.4206]], "relaxed_in": "r²SCAN", "starting_structure": "a guess, made by putting other elements into another crystal's structure, and relaxing or resizing it with learned potentials"}, "ground_state": {"method": "r²SCAN", "program": "our DFT code", "energy_above_hull_meV_per_atom": 3, "magnetic_order": "ferromagnetic"}, "notes_on_the_results": {"notes": ["Within 1.5 eV of the Fermi level the density of states, per eV and atom and averaged over about 0.1 eV, is highest (1.47) at +1.20 eV. Within 1.5 eV of the Fermi level it is lowest (0.45) at −1.20 eV.", "The remaining notes are on the crystal's structure and ground state.", "DFT often gives a metal weak moments that the real one lacks, so this one's may not be real."]}, "run_times": {"this_property": ["Our DFT code, r²SCAN single point with density of states (16 atoms, 120 k-points, 770-point k-mesh for the density of states, spin-polarised): 5.8 min on 16 vCPUs (AMD EPYC)."]}}